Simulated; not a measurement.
{"property": "structure and energy of a dislocation's core", "host": "BN", "host_structure": "zinc-blende", "dislocation": "Lomer edge dislocation", "burgers_vector": "1/2⟨110⟩, 2.55 Å long", "line": "⟨110⟩", "glide_plane": "{001}", "form": "a bonding that a classical potential proposed, split or spread over 6 Å", "series": "The Lomer edge dislocation by host and by form, and the dislocations of c-BN.", "cell": "A periodic cell of 280 atoms, 5.1 Å long along the line, has two straight dislocations of opposite sign. Each lies 10 Å from the nearest other, and the cell was strained to cancel its mean stress, except along the line. The two cores are chemically unlike, and can carry opposite charges, which shifts each one's electrostatic potential.", "method": "Plane-wave PAW DFT, at 0 K, with no vibrations or spin–orbit coupling. Every run has a cutoff of 330 eV (the middle of its fade, and below the program's default for many elements) and Gaussian smearing of 0.01 eV. r²SCAN relaxed the structures, at its own lattice. The values in HSE06 and a dielectric-dependent r²SCAN hybrid (22.4% exact exchange, which is 1/ε∞ in r²SCAN) are single points on those. Each supercell's energy follows the DFT code's search for lower electronic states, magnetic ones included. Forces are under 0.005 eV/Å on a 1×1×2 k-mesh that is shifted by a quarter step. The final energies and bands are on Γ-centred meshes, of 1×1×6 in r²SCAN, and 1×1×4 in HSE06 and the dielectric-dependent r²SCAN hybrid.", "search": "Classical potentials, fitted to other crystals of this sort or to this one, relaxed 2848 starts from elasticity, some after heating. DFT relaxed 3 of their low or well-known forms. The learned potential PET-MAD then relaxed 320 random leaps from the lowest, and DFT relaxed 1 of its other forms. Any that then split widely, glided or reacted with its partner is left out, though it may be lower. Only neutral, stoichiometric cells of this period were tried.", "definition": "Energies are for each Å of one dislocation, as the mean of the two. The excess is over the same atoms in the perfect crystal, and depends on this cell. The core's energy is that less the array's anisotropic elastic energy, such that a lone dipole of width d along x has 2 E_core + 2 K ln(d/b). So it depends on the choice of b as the core's radius. The excess volume is the cell's over the crystal's for the same atoms, at the crystal's length along the line. It includes the change that would cancel the relaxation's leftover stress, by linear elasticity. Forms are compared by the core's energy, with r²SCAN's elastic energies in every method.", "known_errors": "This kind of calculation missed its check against measurements. Only 4 of 11 HSE06 level depths were within a factor of 1.5 (median error 61%), and those of partials in CdTe, ZnSe and GaN, which charge each other in these cells, were 680–850% too deep. r²SCAN matched 9 of 11 imaged forms, no better than guessing, missing AlN's edge and GaN's mixed core. Two spacings in CdTe were 1% and 11% too wide. Energies and bond lengths are unchecked. For the lowest forms of 12 partials and Lomer dislocations, a cell with 1.8 times the atoms changed the core's energy by 0.005 eV/Å (2%) on average, and the array's HSE06 gap by 0.05 eV (5%). Split and metallic cores can change several times as much. In 19 random cases, twice as many leaps from another seed found a lower form twice, by up to 0.015 eV/Å (4%), and once missed the first search's, by 0.07 eV/Å (12%). In 58 tests of r²SCAN, PBEsol and RPBE on small cells, these settings gave forces within 0.5% of those at 600 eV with the default cores.", "doubts": ["Some of these results are doubtful; see the notes after them."], "excess_energy_eV_per_ang": {"r²SCAN": 4.336, "HSE06": 4.445, "dielectric-dependent r²SCAN hybrid": 4.526}, "in_r²SCAN": {"core_energy_eV_per_ang": 2.119, "elastic_energy_eV_per_ang": 2.217, "prefactor_K_eV_per_ang": 1.559, "excess_volume_ang3_per_ang": 4.2, "crystal": {"lattice_ang": {"a": 3.61}, "stiffness_GPa": {"C11": 824, "C12": 175, "C44": 468}}}, "forms": {"energy_over_r²SCAN's_lowest_form_eV_per_ang": {"N core: 5/7 ring; B core: another bonding, which relaxed from the start '5/7 ring' (rings as seen along the line)": {"r²SCAN": 0.0, "HSE06": 0.0, "dielectric-dependent r²SCAN hybrid": 0.0}}, "caution": "Some of these results are doubtful; see the notes after them.", "starts_that_gave_no_form_of_their_own": {"6/8 ring": "It split or reacted with its partner, so that no circuit within five bonds of a core has its Burgers vector."}, "notes_on_the_results": {"caution": ["The forms' two cores ended from 13 to 16 Å apart along x. The elastic term makes up for that only roughly: one 60° core of Si differed by 0.06 eV/Å (18%) between 17 and 21 Å."]}}, "Kohn_Sham_levels": {"about": "In eV above the perfect crystal's valence edge, as the potential at the atoms farthest from the cores places it, and at the mesh's k-points. Each lowest_empty_level includes any fall that r²SCAN finds on a mesh with 3×3 points across the line, which catches valleys away from Γ. They include the shifts from the array's strain. Where has_gap is false, bands overlap or are partly filled. bands has up to four filled and four empty ones that reach into the gap (in a magnetic cell each is one spin's), each as its lowest and highest level, its filling, and at its end nearest mid-gap its shares within 2.3 bonds of the first core and the second core (where an even spread gives 0.11).", "r²SCAN": {"crystal's_gap": 5.0, "highest_filled_level": 2.66, "lowest_empty_level": 3.3, "has_gap": true}, "HSE06": {"crystal's_gap": 5.79, "highest_filled_level": 2.7, "lowest_empty_level": 4.1, "has_gap": true, "bands": [[0.45, 0.7, 1.0, 0.62, 0.08], [0.83, 1.16, 1.0, 0.02, 0.9], [0.99, 1.23, 1.0, 0.8, 0.03], [2.63, 2.7, 1.0, 0.81, 0.0], [4.1, 4.14, 0.0, 0.0, 0.85], [4.52, 4.62, 0.0, 0.82, 0.0], [4.95, 5.94, 0.0, 0.81, 0.0], [5.72, 6.19, 0.0, 0.07, 0.13]]}, "dielectric-dependent r²SCAN hybrid": {"crystal's_gap": 6.68, "highest_filled_level": 2.69, "lowest_empty_level": 4.99, "has_gap": true}}, "structure_in_r²SCAN": {"about": "z is along the line, and y normal to {001}. The atoms nearest to a core are given as element, x, y and z in Å from its middle, and Löwdin charge in e (less the cell's mean). Atoms count as bonded within 1.2 times the crystal's bond, and like ones that share no unlike neighbour within 1.22 times their covalent radii's sum and 1.4 bonds (1.5 if both lack a neighbour).", "cell_ang": [[13.27, -12.83, -1.31], [12.53, 12.83, 1.29], [0.0, 0.0, 5.11]], "first core": {"period_ang": 5.11, "in_5.11_ang_of_line": {"rings_of_3_4_5_or_7_atoms": {"5": 1, "7": 3}, "atoms_without_their_four_usual_neighbours": {"B bonded to 1 B and 2 N": 1, "B bonded to 1 B and 3 N": 1, "B bonded to 2 B and 1 N": 1, "B bonded to 3 N": 2, "N bonded to 3 B": 4}}, "shortest_and_longest_bonds_ang": {"B–N": [1.4, 1.8], "B–B": [1.61, 1.62]}, "least_and_greatest_bond_angle_deg": [95, 140], "least_and_greatest_Voronoi_volume_percent_over_the_crystal's": [-13.1, 43.9], "atoms": ["B 0.06 0.19 2.67 0.11", "N -1.37 0.30 0.02 -0.48", "N -1.40 0.30 2.60 -0.35", "B 0.50 1.36 3.70 0.32", "B 1.23 -0.90 2.48 0.16", "B 1.40 -1.05 5.07 0.50", "B -1.56 1.13 1.28 0.38", "B -1.66 1.14 3.91 0.39", "N 1.07 -1.81 3.82 -0.36", "N 1.09 -1.83 1.22 -0.36", "N -0.62 2.17 1.35 -0.48", "N -0.63 2.18 3.91 -0.36", "B -2.11 -0.91 0.02 0.40", "B -2.22 -0.90 2.57 0.41", "N 2.61 -0.06 5.10 -0.37", "N 1.77 1.95 3.89 -0.36", "N 1.79 1.97 1.31 -0.50", "N 2.67 -0.04 2.55 -0.37", "N -1.98 -1.81 1.29 -0.38", "N -1.98 -1.81 3.84 -0.39", "B -0.43 -2.71 3.83 0.41", "B -0.43 -2.72 1.26 0.42", "B 2.75 0.91 1.30 0.39", "B 2.80 0.88 3.83 0.40"]}, "second core": {"period_ang": 5.11, "in_5.11_ang_of_line": {"rings_of_3_4_5_or_7_atoms": {"5": 4, "7": 4}, "atoms_without_their_four_usual_neighbours": {"B bonded to 1 B and 3 N": 2, "B bonded to 3 N": 3, "N bonded to 1 B and 2 N": 2, "N bonded to 3 B": 1, "N bonded to 3 B and 1 N": 2}}, "shortest_and_longest_bonds_ang": {"B–N": [1.41, 1.85], "N–N": [1.44, 1.59], "B–B": [1.79, 1.79]}, "least_and_greatest_bond_angle_deg": [93, 140], "least_and_greatest_Voronoi_volume_percent_over_the_crystal's": [-9.6, 27.7], "atoms": ["N -0.38 -0.04 4.31 -0.18", "N -0.38 -0.04 0.80 -0.18", "B 1.09 -0.20 1.24 0.36", "B 1.09 -0.20 3.87 0.36", "N 1.26 -1.01 2.55 -0.38", "N -1.32 0.97 1.22 -0.19", "N -1.32 0.97 3.90 -0.19", "N 1.44 -1.09 0.00 -0.37", "B 0.17 -2.02 2.55 0.18", "B -1.09 1.88 2.56 0.38", "N 2.02 0.97 1.28 -0.39", "N 2.02 0.97 3.84 -0.39", "B 0.58 -2.20 0.00 0.48", "B -1.21 1.99 0.01 0.38", "B -1.62 -1.90 2.56 0.16", "B 1.88 1.84 2.56 0.39", "B 1.90 1.84 0.01 0.40", "B -2.74 0.08 1.29 0.39", "B -2.74 0.08 3.83 0.39", "N 0.27 2.75 2.56 -0.40", "N 0.23 2.78 0.01 -0.42", "B -1.99 -2.00 0.00 0.47", "N -2.76 -0.81 2.56 -0.38", "N 0.46 -2.89 1.27 -0.36", "N 0.46 -2.89 3.84 -0.36", "N -2.84 -0.82 0.01 -0.37"]}}, "notes_on_the_results": {"doubts": ["A core is split or spread over 6 Å, so its parts lie nearer to the other dislocation than its middle does, and its energy depends on this cell more than a compact one's.", "So whatever happens over about 5 Å from a core may owe more to the cell than to a lone dislocation."]}, "run_times": ["r²SCAN relaxations of a clean dipole's atoms and cell, in the DFT code, 6 runs (280 atoms): 313 to 2,168 s each on 8 vCPUs (AMD EPYC).", "r²SCAN band edges of a clean dipole, in the DFT code, 2 runs (280 atoms): 16 to 19 s each on 16 vCPUs (AMD EPYC).", "r²SCAN band edges of a clean dipole, in the DFT code (280 atoms): 10 s on one H200.", "r²SCAN single point of a clean dipole, with a search for lower electronic states, in the DFT code (280 atoms): 174 s on 8 vCPUs (AMD EPYC).", "HSE06 single point of a clean dipole, with a search for lower electronic states, in the DFT code (280 atoms): 17 s on one H100.", "dielectric-dependent r²SCAN hybrid single point of a clean dipole, with a search for lower electronic states, in the DFT code (280 atoms): 21 s on one H200.", "a search for other forms of the cores, with the learned potential PET-MAD, 2 runs (280 atoms): 812 to 1,049 s each on 16 vCPUs (AMD EPYC).", "r²SCAN single point of the perfect supercell, with a search for lower electronic states, in the DFT code (280 atoms): 90 s on 8 vCPUs (AMD EPYC).", "HSE06 single point of the perfect supercell, with a search for lower electronic states, in the DFT code (280 atoms): 16 s on one H200.", "dielectric-dependent r²SCAN hybrid single point of the perfect supercell, with a search for lower electronic states, in the DFT code (280 atoms): 25 s on one H100."]}